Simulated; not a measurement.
{"material": "Pnma Ca₂GeO₄(100) on Pnma SrGd₂O₄(001)", "family": "junctions of semiconductors and insulators", "design": {"substrate": "SrGd2O4", "film": "Ca2GeO4", "fit": 1}, "method": "One abrupt interface between two stoichiometric slabs in vacuum, at 0 K, with the film strained to the substrate. Indices are on the axes of each space group's standard setting. Each crystal was relaxed beforehand in r²SCAN+rVV10 in VASP. The learned potential PET-MAD ranked its faces and endings, and with D3 chose the arrangement, and but for magnetic metals and some other magnets set the film's thinning and inner displacements and each slab's far face, which DFT holds as they are. r²SCAN+rVV10 in our DFT code (PAW, 480 eV, dipole correction) relaxed up to 6 Å on each side of the interface, and the same atoms of each slab alone, for up to three pairs of endings. The values are those of the pair with the highest work of separation less the cost of its two cuts, which is the potential's less what the bare slabs gain in DFT. Band edges are those of the unstrained bulk crystals in HSE06, plus any spin–orbit shift from r²SCAN in VASP, lined up by the atoms' potentials in each slab's middle, and followed to the interface along any field there.", "check_against_measurements": {"summary": "The valence offsets were compared with published measurements on 103 pairs, whatever face was measured, and the conduction offsets on 40, many of them derived from measured gaps. They were 0.91 and 0.93 eV off (root mean square). Half of the valence offsets were within 0.38 eV, but 19 missed by over 1 eV, and the worst by 3.9 eV. Sorted afterwards, those with a face that is said to be made neutral by a partly filled plane, or with a warning of a field, did no better than predicting no change, and those with a gap of over 6 eV were about 1.2 eV off. The work and the dipole are unchecked. About a fifth of the library was added after this comparison: most of its magnets, ordered alloys and semimetals, every crystal of over 24 atoms, and those with Pr, Nd or a noble gas.", "properties": {"valence offset": {"bar": "missed, with a mean error in a change of 0.92 eV, against a bar of 0.35 and 1.76 for predicting no change", "least_change_taken_as_resolved": "0.95 eV"}, "conduction offset": {"bar": "missed, with a mean error in a change of 0.70 eV, against a bar of 0.35 and 1.42 for predicting no change", "least_change_taken_as_resolved": "0.95 eV"}}}, "known_limit": "Where our DFT code holds a lanthanide's 4f shell in the core, it uses pslibrary's PAW files with an added f projector. That projector was set by agreement with VASP, so a repeat in VASP isn't wholly independent.", "warnings": ["The 4f electrons of Gd are held in the core, as for a trivalent atom, by pslibrary's PAW files with an added f projector that was set by agreement with VASP.", "Only those faces of SrGd₂O₄ that have small cells were tried, so it may have one of lower energy.", "Only those faces of Ca₂GeO₄ that have small cells were tried, so it may have one of lower energy.", "Nothing tests how far the two crystals would react in time, or whether this interface could be grown. Other faces, endings or oxygen contents can give very different values."], "substrate": {"formula": "SrGd2O4", "space_group": "Pnma", "lattice_lengths_A": [10.054, 3.45, 11.98], "face": "(001)", "cells_in_the_ending": 1, "outer_planes_before_relaxing": "O, O at 0.4 Å, Sr at 0.8 Å, Gd₂ at 1.3 Å", "on_the_relaxed_bare_face": "each element's outermost atom lies at a depth of 0.0 Å for O, 0.8 Å for Sr and 0.9 Å for Gd", "hse06_gap_eV": 5.09, "r2scan_rvv10_gap_without_spin_orbit_coupling_eV": 4.07, "spin_orbit_coupling_included": true, "bare_ionisation_energy_eV": 6.23, "bare_electron_affinity_eV": 1.14}, "film": {"formula": "Ca2GeO4", "space_group": "Pnma", "lattice_lengths_A": [11.354, 6.769, 5.237], "face": "(100)", "cells_in_the_ending": 1, "outer_planes_before_relaxing": "Ca, O₂ at 0.6 Å, GeO at 1.4 Å, O at 2.0 Å", "on_the_relaxed_bare_face": "each element's outermost atom lies at a depth of 0.0 Å for Ca, 0.4 Å for O and 1.0 Å for Ge", "note": "The lattice lengths are the unstrained crystal's, and the bare levels the strained film's.", "hse06_gap_eV": 5.45, "r2scan_rvv10_gap_without_spin_orbit_coupling_eV": 4.23, "spin_orbit_coupling_included": true, "bare_ionisation_energy_eV": 5.61, "bare_electron_affinity_eV": 0.16}, "fit": "2 cells of Ca₂GeO₄(100) on 2 of SrGd₂O₄(001), with [010] along [010], in 69.4 Å² and 224 atoms; the film is strained by +1.9% and −4.0% in the plane and +1.2% along its normal", "values": {"valence_offset_eV": -0.81, "conduction_offset_eV": -0.45, "work_of_separation_J_per_m2": 0.95, "shortest_distance_across_A": 2.34, "interface_dipole_eV": -1.43, "alignment": "staggered (type II), with the lower conduction edge in Ca₂GeO₄ and the higher valence edge in SrGd₂O₄"}, "standard_errors": {}, "definitions": {"valence_offset_eV": "The film's valence edge less the substrate's.", "conduction_offset_eV": "The film's conduction edge less the substrate's.", "work_of_separation_J_per_m2": "The energy to part the interface into two relaxed slabs, with the film still strained.", "shortest_distance_across_A": "The shortest distance between an atom of the substrate and one of the film.", "interface_dipole_eV": "How far joining raises the film's levels against the substrate's, from where a common vacuum level puts them."}, "search": ["the learned potential PET-MAD, with D3's dispersion, relaxed 32 placings, and has a work of separation of 1.11 J/m² for this one", "SrGd₂O₄ ends, before relaxing and in one cell of its face, in O, O at 0.4 Å, Sr at 0.8 Å, Gd₂ at 1.3 Å", "Ca₂GeO₄ ends, before relaxing and in one cell of its face, in Ca, O₂ at 0.6 Å, GeO at 1.4 Å, O at 2.0 Å", "the potential has no spin, and was given Y in place of Gd"], "other_endings": [], "bonding": "shortest distance across 2.34 Å (Ca–O, the film's atom first); contacts within 1.17 times their covalent radii and 0.7 Å of both atoms' shortest: Ca–O 5.8 per nm² at 2.34–2.58 Å, O–Sr 2.9 per nm² at 2.60 Å, O–Gd 2.9 per nm² at 2.62 Å", "structure": {"cell_A": [[6.901, 0.0, 0.0], [0.0, 10.054, 0.0], [0.0, 0.0, 60.48]], "symbols": "O O Sr Gd Gd O O O O Gd Gd Sr O O O O Sr Gd Gd O O O O Gd Gd Sr O O O O Sr Gd Gd O O O O Gd Gd Sr O O O O Sr Gd Gd O O O O Gd Gd Sr O O O O Sr Gd Gd O O O O Gd Gd Sr O O O O Sr Gd Gd O O O O Gd Gd Sr O O O O Sr Gd Gd O O O O Gd Gd Sr O O O O Sr Gd Gd O O O O Gd Gd Sr O O Ca O O Ge O O Ca Ca O O Ge O O Ca Ca O O Ge O O Ca Ca O O Ge O O Ca Ca O O Ge O O Ca Ca O O Ge O O Ca Ca O O Ge O O Ca Ca O O Ge O O Ca Ca O O Ge O O Ca Ca O O Ge O O Ca Ca O O Ge O O Ca Ca O O Ge O O Ca Ca O O Ge O O Ca Ca O O Ge O O Ca Ca O O Ge O O Ca Ca O O Ge O O Ca", "substrate_atoms": 112, "positions_from_the_learned_potential_A": [[0.86, 5.3, 7.43], [2.59, 2.18, 8.05], [0.86, 7.5, 8.19], [2.59, 4.38, 8.35], [0.86, 0.98, 8.55], [2.59, 9.36, 8.65], [2.59, 6.48, 9.67], [0.86, 3.81, 10.04], [0.86, 0.71, 10.69], [2.59, 9.22, 11.07], [0.86, 5.78, 11.12], [2.59, 2.59, 11.45], [0.86, 7.95, 11.88], [2.59, 5.13, 12.32], [2.59, 0.11, 13.11], [0.86, 2.87, 13.56], [2.59, 7.54, 13.92], [0.86, 0.75, 14.36], [2.59, 4.19, 14.38], [0.86, 5.76, 14.76], [0.86, 8.74, 15.49], [2.59, 1.31, 15.93], [2.59, 4.3, 16.66], [0.86, 5.86, 17.04], [2.59, 9.31, 17.06], [0.86, 2.51, 17.5], [2.59, 7.18, 17.86], [0.86, 9.95, 18.31], [0.86, 4.92, 19.1], [2.59, 2.15, 19.55], [0.86, 7.54, 19.91], [2.59, 4.28, 20.35], [0.86, 0.83, 20.38], [2.59, 9.33, 20.75], [2.59, 6.34, 21.48], [0.86, 3.72, 21.92], [0.86, 0.73, 22.65], [2.59, 9.22, 23.03], [0.86, 5.77, 23.05], [2.59, 2.51, 23.49], [0.86, 7.9, 23.85], [2.59, 5.13, 24.3], [2.59, 0.2, 24.99], [0.92, 2.94, 25.43], [2.59, 7.59, 26.04], [0.86, 0.81, 26.2], [2.59, 4.21, 26.34], [0.77, 5.57, 26.85], [0.8, 8.86, 27.17], [2.59, 1.37, 27.77], [2.59, 4.29, 28.83], [0.93, 5.93, 29.02], [2.59, 9.41, 28.98], [0.91, 2.46, 29.38], [2.59, 7.26, 28.78], [0.69, 0.06, 29.82], [4.31, 5.3, 7.43], [6.04, 2.18, 8.05], [4.31, 7.5, 8.19], [6.04, 4.38, 8.35], [4.31, 0.98, 8.55], [6.04, 9.36, 8.65], [6.04, 6.48, 9.67], [4.31, 3.81, 10.04], [4.31, 0.71, 10.69], [6.04, 9.22, 11.07], [4.31, 5.78, 11.12], [6.04, 2.59, 11.45], [4.31, 7.95, 11.88], [6.04, 5.13, 12.32], [6.04, 0.11, 13.11], [4.31, 2.87, 13.56], [6.04, 7.54, 13.92], [4.31, 0.75, 14.36], [6.04, 4.19, 14.38], [4.31, 5.76, 14.76], [4.31, 8.74, 15.49], [6.04, 1.31, 15.93], [6.04, 4.3, 16.66], [4.31, 5.86, 17.04], [6.04, 9.31, 17.06], [4.31, 2.51, 17.5], [6.04, 7.18, 17.86], [4.31, 9.95, 18.31], [4.31, 4.92, 19.1], [6.04, 2.15, 19.55], [4.31, 7.54, 19.91], [6.04, 4.28, 20.35], [4.31, 0.83, 20.38], [6.04, 9.33, 20.75], [6.04, 6.34, 21.48], [4.31, 3.72, 21.92], [4.31, 0.73, 22.65], [6.04, 9.22, 23.03], [4.31, 5.77, 23.05], [6.04, 2.51, 23.49], [4.31, 7.9, 23.85], [6.04, 5.13, 24.3], [6.04, 0.26, 24.96], [4.25, 2.94, 25.43], [6.04, 7.43, 25.83], [4.31, 0.81, 26.2], [6.04, 4.04, 26.34], [4.41, 5.57, 26.85], [4.37, 8.86, 27.17], [6.04, 1.84, 27.56], [6.04, 4.31, 29.51], [4.24, 5.93, 29.02], [6.04, 9.14, 28.68], [4.27, 2.46, 29.38], [6.04, 7.11, 29.42], [4.49, 0.06, 29.82], [2.59, 8.18, 53.05], [4.54, 9.04, 52.69], [0.64, 9.04, 52.69], [6.04, 8.41, 52.01], [6.04, 6.7, 51.81], [2.59, 6.9, 51.35], [0.82, 5.52, 50.84], [4.37, 5.52, 50.84], [6.04, 9.11, 50.34], [2.59, 9.38, 49.82], [2.59, 7.65, 49.71], [4.0, 6.92, 48.95], [1.19, 6.92, 48.95], [6.04, 7.96, 48.36], [2.58, 0.4, 47.66], [4.63, 9.41, 47.02], [0.54, 9.43, 47.03], [6.03, 0.1, 46.25], [6.05, 6.86, 46.21], [2.59, 6.54, 45.66], [0.86, 7.99, 45.13], [4.31, 7.99, 45.13], [6.03, 9.45, 44.61], [2.57, 9.13, 44.06], [2.59, 5.84, 44.02], [4.0, 6.57, 43.24], [1.18, 6.56, 43.24], [6.04, 5.54, 42.6], [2.59, 8.05, 41.92], [4.63, 9.07, 41.28], [0.55, 9.09, 41.27], [6.04, 8.35, 40.5], [6.02, 6.62, 40.46], [2.58, 6.94, 39.91], [0.86, 5.48, 39.39], [4.31, 5.48, 39.39], [6.04, 9.05, 38.86], [2.6, 9.37, 38.31], [2.58, 7.64, 38.27], [3.99, 6.92, 37.49], [1.18, 6.9, 37.5], [6.04, 7.94, 36.86], [2.59, 0.36, 36.18], [4.61, 9.35, 35.52], [0.57, 9.35, 35.52], [6.04, 0.05, 34.84], [6.04, 6.88, 34.49], [2.59, 6.68, 33.98], [0.92, 8.09, 33.45], [4.26, 8.09, 33.45], [6.04, 9.45, 33.17], [2.59, 9.32, 32.38], [2.59, 5.76, 32.44], [4.0, 6.28, 31.53], [1.18, 6.28, 31.53], [6.04, 5.46, 31.52], [2.59, 3.15, 53.05], [4.54, 4.02, 52.69], [0.64, 4.02, 52.69], [6.04, 3.38, 52.01], [6.04, 1.67, 51.81], [2.59, 1.88, 51.35], [0.82, 0.49, 50.84], [4.37, 0.5, 50.84], [6.04, 4.09, 50.34], [2.59, 4.35, 49.82], [2.59, 2.62, 49.71], [4.0, 1.89, 48.95], [1.19, 1.9, 48.95], [6.04, 2.93, 48.36], [2.58, 5.42, 47.66], [4.63, 4.38, 47.02], [0.54, 4.41, 47.03], [6.03, 5.12, 46.25], [6.05, 1.83, 46.21], [2.59, 1.51, 45.66], [0.86, 2.97, 45.13], [4.31, 2.96, 45.13], [6.03, 4.42, 44.61], [2.57, 4.1, 44.06], [2.59, 0.81, 44.02], [4.0, 1.55, 43.24], [1.18, 1.53, 43.24], [6.04, 0.51, 42.6], [2.59, 3.02, 41.92], [4.63, 4.04, 41.28], [0.55, 4.06, 41.27], [6.04, 3.32, 40.5], [6.02, 1.59, 40.46], [2.58, 1.91, 39.91], [0.86, 0.45, 39.39], [4.31, 0.46, 39.39], [6.04, 4.02, 38.86], [2.6, 4.34, 38.31], [2.58, 2.61, 38.27], [3.99, 1.89, 37.49], [1.18, 1.87, 37.5], [6.04, 2.91, 36.86], [2.59, 5.52, 36.12], [4.64, 4.49, 35.65], [0.54, 4.49, 35.65], [6.04, 5.18, 34.84], [6.04, 1.78, 34.81], [2.59, 1.45, 34.17], [0.91, 2.97, 33.87], [4.27, 2.97, 33.87], [6.04, 4.28, 33.29], [2.59, 4.14, 32.96], [2.59, 1.01, 32.43], [4.07, 1.83, 31.85], [1.12, 1.82, 31.85], [6.04, 0.67, 31.48]], "relaxed_positions_A": [[0.86, 5.3, 7.43], [2.59, 2.18, 8.05], [0.86, 7.5, 8.19], [2.59, 4.38, 8.35], [0.86, 0.98, 8.55], [2.59, 9.36, 8.65], [2.59, 6.48, 9.67], [0.86, 3.81, 10.04], [0.86, 0.71, 10.69], [2.59, 9.22, 11.07], [0.86, 5.78, 11.12], [2.59, 2.59, 11.45], [0.86, 7.95, 11.88], [2.59, 5.13, 12.32], [2.59, 0.11, 13.11], [0.86, 2.87, 13.56], [2.59, 7.54, 13.92], [0.86, 0.75, 14.36], [2.59, 4.19, 14.38], [0.86, 5.76, 14.76], [0.86, 8.74, 15.49], [2.59, 1.31, 15.93], [2.59, 4.3, 16.66], [0.86, 5.86, 17.04], [2.59, 9.31, 17.06], [0.86, 2.51, 17.5], [2.59, 7.18, 17.86], [0.86, 9.95, 18.31], [0.86, 4.92, 19.1], [2.59, 2.15, 19.55], [0.86, 7.54, 19.91], [2.59, 4.28, 20.35], [0.86, 0.83, 20.38], [2.59, 9.33, 20.75], [2.59, 6.34, 21.48], [0.86, 3.72, 21.92], [0.86, 0.73, 22.65], [2.59, 9.22, 23.03], [0.86, 5.77, 23.05], [2.59, 2.51, 23.49], [0.86, 7.9, 23.85], [2.59, 5.13, 24.3], [2.59, 0.21, 25.03], [0.92, 2.95, 25.43], [2.59, 7.59, 26.05], [0.86, 0.83, 26.26], [2.59, 4.21, 26.37], [0.77, 5.62, 26.89], [0.82, 8.84, 27.25], [2.59, 1.43, 27.84], [2.59, 4.3, 28.89], [0.93, 5.95, 29.09], [2.59, 9.45, 29.06], [0.9, 2.5, 29.44], [2.59, 7.28, 28.9], [0.68, 0.13, 29.9], [4.31, 5.3, 7.43], [6.04, 2.18, 8.05], [4.31, 7.5, 8.19], [6.04, 4.38, 8.35], [4.31, 0.98, 8.55], [6.04, 9.36, 8.65], [6.04, 6.48, 9.67], [4.31, 3.81, 10.04], [4.31, 0.71, 10.69], [6.04, 9.22, 11.07], [4.31, 5.78, 11.12], [6.04, 2.59, 11.45], [4.31, 7.95, 11.88], [6.04, 5.13, 12.32], [6.04, 0.11, 13.11], [4.31, 2.87, 13.56], [6.04, 7.54, 13.92], [4.31, 0.75, 14.36], [6.04, 4.19, 14.38], [4.31, 5.76, 14.76], [4.31, 8.74, 15.49], [6.04, 1.31, 15.93], [6.04, 4.3, 16.66], [4.31, 5.86, 17.04], [6.04, 9.31, 17.06], [4.31, 2.51, 17.5], [6.04, 7.18, 17.86], [4.31, 9.95, 18.31], [4.31, 4.92, 19.1], [6.04, 2.15, 19.55], [4.31, 7.54, 19.91], [6.04, 4.28, 20.35], [4.31, 0.83, 20.38], [6.04, 9.33, 20.75], [6.04, 6.34, 21.48], [4.31, 3.72, 21.92], [4.31, 0.73, 22.65], [6.04, 9.22, 23.03], [4.31, 5.77, 23.05], [6.04, 2.51, 23.49], [4.31, 7.9, 23.85], [6.04, 5.13, 24.3], [6.04, 0.25, 25.01], [4.26, 2.95, 25.43], [6.04, 7.45, 25.82], [4.31, 0.83, 26.26], [6.04, 4.06, 26.36], [4.4, 5.62, 26.89], [4.36, 8.84, 27.25], [6.04, 1.89, 27.61], [6.04, 4.31, 29.6], [4.25, 5.95, 29.09], [6.04, 9.13, 28.77], [4.27, 2.5, 29.44], [6.04, 7.14, 29.62], [4.5, 0.13, 29.9], [2.59, 8.2, 53.14], [4.54, 9.06, 52.78], [0.64, 9.06, 52.78], [6.04, 8.43, 52.1], [6.04, 6.72, 51.9], [2.59, 6.92, 51.44], [0.81, 5.54, 50.93], [4.37, 5.54, 50.93], [6.04, 9.13, 50.43], [2.59, 9.4, 49.91], [2.59, 7.67, 49.8], [4.0, 6.94, 49.04], [1.19, 6.95, 49.04], [6.04, 7.98, 48.45], [2.58, 0.42, 47.75], [4.63, 9.43, 47.11], [0.54, 9.45, 47.12], [6.03, 0.12, 46.34], [6.05, 6.88, 46.3], [2.59, 6.56, 45.75], [0.86, 8.01, 45.22], [4.31, 8.01, 45.22], [6.03, 9.47, 44.7], [2.57, 9.15, 44.15], [2.59, 5.86, 44.11], [3.99, 6.59, 43.33], [1.18, 6.58, 43.33], [6.04, 5.56, 42.69], [2.59, 8.07, 42.01], [4.63, 9.09, 41.37], [0.54, 9.11, 41.36], [6.04, 8.37, 40.59], [6.02, 6.64, 40.55], [2.58, 6.96, 40.0], [0.86, 5.5, 39.48], [4.31, 5.5, 39.48], [6.04, 9.07, 38.95], [2.6, 9.39, 38.4], [2.58, 7.66, 38.36], [3.99, 6.94, 37.58], [1.18, 6.92, 37.59], [6.03, 7.96, 36.95], [2.59, 0.37, 36.26], [4.61, 9.38, 35.62], [0.57, 9.38, 35.62], [6.04, 0.07, 34.92], [6.04, 6.9, 34.59], [2.59, 6.74, 34.12], [0.92, 8.12, 33.53], [4.26, 8.12, 33.53], [6.04, 9.48, 33.25], [2.59, 9.36, 32.47], [2.59, 5.8, 32.59], [4.0, 6.31, 31.67], [1.18, 6.31, 31.67], [6.04, 5.51, 31.61], [2.59, 3.17, 53.14], [4.54, 4.04, 52.78], [0.64, 4.04, 52.78], [6.04, 3.4, 52.1], [6.04, 1.69, 51.9], [2.59, 1.9, 51.44], [0.81, 0.51, 50.93], [4.37, 0.52, 50.93], [6.04, 4.11, 50.43], [2.59, 4.37, 49.91], [2.59, 2.64, 49.8], [4.0, 1.91, 49.04], [1.19, 1.92, 49.04], [6.04, 2.95, 48.45], [2.58, 5.44, 47.75], [4.63, 4.4, 47.11], [0.54, 4.43, 47.12], [6.03, 5.14, 46.34], [6.05, 1.85, 46.3], [2.59, 1.53, 45.75], [0.86, 2.99, 45.22], [4.31, 2.98, 45.22], [6.03, 4.45, 44.7], [2.57, 4.12, 44.15], [2.59, 0.83, 44.11], [3.99, 1.57, 43.33], [1.18, 1.55, 43.33], [6.04, 0.53, 42.69], [2.59, 3.04, 42.01], [4.63, 4.06, 41.37], [0.54, 4.08, 41.36], [6.04, 3.34, 40.59], [6.02, 1.61, 40.55], [2.58, 1.93, 40.0], [0.86, 0.47, 39.48], [4.31, 0.48, 39.48], [6.04, 4.04, 38.95], [2.6, 4.36, 38.4], [2.58, 2.63, 38.36], [3.99, 1.91, 37.58], [1.18, 1.89, 37.59], [6.03, 2.93, 36.95], [2.59, 5.54, 36.2], [4.65, 4.51, 35.75], [0.53, 4.51, 35.75], [6.04, 5.2, 34.92], [6.04, 1.8, 34.9], [2.59, 1.47, 34.28], [0.91, 2.99, 33.97], [4.27, 2.99, 33.97], [6.04, 4.3, 33.38], [2.59, 4.18, 33.14], [2.59, 1.04, 32.53], [4.06, 1.87, 31.95], [1.12, 1.87, 31.94], [6.04, 0.72, 31.56]], "largest_force_eV_per_A": 0.019}, "run_times": ["structure search with the learned potential PET-MAD and D3 (224 atoms): 443 s on 16 vCPUs (AMD EPYC).", "r²SCAN+rVV10 potentials and edges of a bulk crystal in our DFT code (28 atoms): 7 s on 16 vCPUs (AMD EPYC).", "HSE06 band edges of a bulk crystal in our DFT code (28 atoms): 85 s on 60 vCPUs (AMD EPYC).", "r²SCAN+rVV10 potentials and edges of a bulk crystal in our DFT code (28 atoms): 8 s on 16 vCPUs (AMD EPYC).", "HSE06 band edges of a bulk crystal in our DFT code (28 atoms): 22 s on 60 vCPUs (AMD EPYC).", "r²SCAN+rVV10 relaxation of a slab in our DFT code, 2 runs (112 to 224 atoms): 518 to 3,150 s each on 16 vCPUs (AMD EPYC).", "r²SCAN+rVV10 single point of a slab in our DFT code, 2 runs (112 to 224 atoms): 248 to 983 s each on 16 vCPUs (AMD EPYC, Intel Xeon).", "r²SCAN+rVV10 relaxation of a slab in our DFT code (112 atoms): 129 s on 16 vCPUs (Intel Xeon).", "r²SCAN+rVV10 single point of a slab in our DFT code (112 atoms): 95 s on 16 vCPUs (AMD EPYC)."]}